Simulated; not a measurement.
{"material": "Ia-3 In₂O₃(110) on R-3c RhF₃(10-14)", "family": "junctions of semiconductors and insulators", "design": {"substrate": "RhF3", "film": "In2O3", "fit": 1}, "method": "One abrupt interface between two stoichiometric slabs in vacuum, at 0 K, with the film strained to the substrate. Indices are on the axes of each space group's standard setting. Each crystal was relaxed beforehand in r²SCAN+rVV10 in VASP. The learned potential PET-MAD ranked its faces and endings, and with D3 chose the arrangement, and but for magnetic metals and some other magnets set the film's thinning and inner displacements and each slab's far face, which DFT holds as they are. r²SCAN+rVV10 in our DFT code (PAW, 480 eV, dipole correction) relaxed up to 6 Å on each side of the interface, and the same atoms of each slab alone, for up to three pairs of endings. The values are those of the pair with the highest work of separation less the cost of its two cuts, which is the potential's less what the bare slabs gain in DFT. Band edges are those of the unstrained bulk crystals in HSE06, plus any spin–orbit shift from r²SCAN in VASP, lined up by the atoms' potentials in each slab's middle, and followed to the interface along any field there.", "check_against_measurements": {"summary": "The valence offsets were compared with published measurements on 103 pairs, whatever face was measured, and the conduction offsets on 40, many of them derived from measured gaps. They were 0.91 and 0.93 eV off (root mean square). Half of the valence offsets were within 0.38 eV, but 19 missed by over 1 eV, and the worst by 3.9 eV. Sorted afterwards, those with a face that is said to be made neutral by a partly filled plane, or with a warning of a field, did no better than predicting no change, and those with a gap of over 6 eV were about 1.2 eV off. The work and the dipole are unchecked. About a fifth of the library was added after this comparison: most of its magnets, ordered alloys and semimetals, every crystal of over 24 atoms, and those with Pr, Nd or a noble gas.", "properties": {"valence offset": {"bar": "missed, with a mean error in a change of 0.92 eV, against a bar of 0.35 and 1.76 for predicting no change", "least_change_taken_as_resolved": "0.95 eV"}, "conduction offset": {"bar": "missed, with a mean error in a change of 0.70 eV, against a bar of 0.35 and 1.42 for predicting no change", "least_change_taken_as_resolved": "0.95 eV"}}}, "known_limit": "Our DFT code often warns that a k-mesh, which is shifted off Γ, lacks the crystal's symmetry. For 107 bulk crystals with that warning, the HSE06 gaps were within 0.1 eV of VASP's. Its effect on the slabs is untested.", "warnings": ["Only those faces of In₂O₃ that have small cells were tried, so it may have one of lower energy.", "Nothing tests how far the two crystals would react in time, or whether this interface could be grown. Other faces, endings or oxygen contents can give very different values."], "caution": "Some of these results are doubtful; see the notes after them.", "substrate": {"formula": "RhF3", "space_group": "R-3c", "lattice_lengths_A": [4.837, 4.837, 13.542], "face": "(10-14)", "cells_in_the_ending": 1, "outer_planes_before_relaxing": "F, F at 0.9 Å, Rh₂F₂ at 1.8 Å, F₂ at 2.6 Å (the cut goes through a plane of F₂, and leaves it partly filled, with F)", "on_the_relaxed_bare_face": "each element's outermost atom lies at a depth of 0.0 Å for F and 1.6 Å for Rh", "hse06_gap_eV": 3.2, "r2scan_rvv10_gap_without_spin_orbit_coupling_eV": 1.43, "spin_orbit_coupling_included": true, "bare_ionisation_energy_eV": 9.04, "bare_electron_affinity_eV": 5.83}, "film": {"formula": "In2O3", "space_group": "Ia-3", "lattice_lengths_A": [10.15, 10.15, 10.15], "face": "(110)", "cells_in_the_ending": 1, "outer_planes_before_relaxing": "InO₃, In₃O₂ at 0.4 Å, O at 0.6 Å, In₃O₃ at 2.0 Å", "on_the_relaxed_bare_face": "each element's outermost atom lies at a depth of 0.0 Å for O and 0.3 Å for In", "note": "The lattice lengths are the unstrained crystal's, and the bare levels the strained film's.", "hse06_gap_eV": 2.6, "r2scan_rvv10_gap_without_spin_orbit_coupling_eV": 1.61, "spin_orbit_coupling_included": true, "bare_ionisation_energy_eV": 7.06, "bare_electron_affinity_eV": 4.46}, "fit": "1 cell of In₂O₃(110) on 2 of RhF₃(10-14), with [1-1-1] along [3-2-1-1], in 69.5 Å² and 264 atoms; the film is strained by +0.1% and −4.7% in the plane and +2.6% along its normal", "values": {"valence_offset_eV": -0.38, "conduction_offset_eV": -0.98, "work_of_separation_J_per_m2": 2.64, "shortest_distance_across_A": 1.92, "interface_dipole_eV": -2.36, "alignment": "staggered (type II), with the lower conduction edge in In₂O₃ and the higher valence edge in RhF₃"}, "standard_errors": {"work_of_separation_J_per_m2": 0.12, "valence_offset_eV": 0.11, "conduction_offset_eV": 0.11, "interface_dipole_eV": 0.03, "shortest_distance_across_A": 0.02}, "definitions": {"valence_offset_eV": "The film's valence edge less the substrate's.", "conduction_offset_eV": "The film's conduction edge less the substrate's.", "work_of_separation_J_per_m2": "The energy to part the interface into two relaxed slabs, with the film still strained.", "shortest_distance_across_A": "The shortest distance between an atom of the substrate and one of the film.", "interface_dipole_eV": "How far joining raises the film's levels against the substrate's, from where a common vacuum level puts them.", "standard_errors": "Rough allowances for tied endings, a field in a slab, charge in r²SCAN's bands or a semimetal's gap on the k-mesh. They aren't statistical, and leave out the method's own error."}, "search": ["the learned potential PET-MAD, with D3's dispersion, relaxed 128 placings of 6 pairs of endings, and has a work of separation of 2.54 J/m² for this one", "RhF₃ ends, before relaxing and in one cell of its face, in F, F at 0.9 Å, Rh₂F₂ at 1.8 Å, F₂ at 2.6 Å (the cut goes through a plane of F₂, and leaves it partly filled, with F)", "In₂O₃ ends, before relaxing and in one cell of its face, in InO₃, In₃O₂ at 0.4 Å, O at 0.6 Å, In₃O₃ at 2.0 Å"], "other_endings": ["in the same DFT with RhF₃ ending in F₂, Rh₂F₂ at 1.8 Å, F₂ at 2.6 Å, which ranks 0.10 J/m² behind: valence offset −0.45 eV, conduction offset −1.05 eV, dipole −3.10 eV and work of separation 2.56 J/m², with a bare ionisation energy of 9.71 eV for RhF₃ and O–Rh nearest across (its joined cell's furthest atom, of F, moved 3.07 Å; less sure, for states deep in a bare slab's gap, a rearranged joined cell and a rearranged bare slab)", "in the same DFT with RhF₃ ending in F₂, Rh₂F₂ at 0.9 Å, F₂ at 1.7 Å, F₂ at 2.6 Å, which ranks 0.13 J/m² behind: valence offset −0.61 eV, conduction offset −1.21 eV, dipole −2.42 eV and work of separation 2.40 J/m², with a bare ionisation energy of 8.87 eV for RhF₃ and O–Rh nearest across (its joined cell's furthest atom, of F, moved 0.79 Å)", "another pair of endings ties with the first, in this ranking or in the potential's alone, so its values could have come first"], "bonding": "shortest distance across 1.92 Å (O–Rh, the film's atom first); contacts within 1.17 times their covalent radii and 0.7 Å of both atoms' shortest: O–Rh 5.8 per nm² at 1.92–2.07 Å, In–F 5.8 per nm² at 2.07–2.22 Å", "structure": {"cell_A": [[4.837, 7.181, 0.0], [-4.837, 7.181, 0.0], [0.0, 0.0, 60.48]], "symbols": "F F Rh Rh F F F F F F Rh Rh F F F F F F Rh Rh F F F F F F Rh Rh F F F F F F Rh Rh F F F F F F Rh Rh F F F F F F Rh Rh F F F F F F Rh Rh F F F F F F Rh Rh F F F F F F Rh Rh F F F F F F Rh Rh F F F F F F Rh Rh F F F F F F Rh Rh F F F F F F Rh Rh F F F F F F Rh Rh F F F F F F Rh Rh F F F F F F Rh Rh F F F F F F Rh Rh F F F F In O O O In In O O O In O O In O In In O In O O In O O O In In O O O In O O In O In In O In O O In O O O In In O O O In O O In O In In O In O O In O O O In In O O O In O O In O In In O In O O In O O O In In O O O In O O In O In In O In O O In O O O In In O O O In O O In O In In O In O O", "substrate_atoms": 144, "positions_from_the_learned_potential_A": [[0.69, 2.49, 7.56], [1.48, 6.88, 8.28], [0.03, 2.67, 9.29], [0.05, 6.3, 9.32], [0.85, 4.48, 9.23], [-0.81, 8.07, 9.21], [3.22, 5.54, 10.21], [-3.18, 9.19, 10.16], [-0.8, 10.24, 11.11], [0.8, 6.67, 11.08], [2.42, 5.93, 11.96], [-2.42, 9.53, 11.97], [-1.59, 7.73, 11.94], [1.58, 4.14, 11.97], [0.79, 1.61, 12.84], [-0.8, 12.4, 12.84], [1.63, 6.32, 13.75], [-1.63, 9.91, 13.75], [0.0, 2.0, 14.61], [0.0, 5.59, 14.61], [0.84, 3.79, 14.61], [-0.84, 7.38, 14.61], [3.21, 4.86, 15.47], [-3.21, 8.45, 15.47], [-0.79, 9.57, 16.38], [0.79, 5.98, 16.38], [2.42, 5.25, 17.24], [-2.42, 8.84, 17.24], [3.25, 7.05, 17.24], [1.58, 3.46, 17.24], [-4.05, 8.12, 18.1], [-0.79, 11.71, 18.1], [1.63, 5.65, 19.01], [-1.63, 9.24, 19.01], [0.0, 1.33, 19.88], [0.0, 4.92, 19.88], [0.84, 3.13, 19.88], [4.0, 6.72, 19.88], [-1.63, 11.37, 20.74], [-3.21, 7.78, 20.74], [-0.79, 8.91, 21.65], [0.79, 5.32, 21.65], [2.42, 4.59, 22.51], [-2.42, 8.18, 22.51], [3.25, 6.38, 22.51], [1.58, 2.79, 22.51], [-4.05, 7.45, 23.37], [-0.79, 11.04, 23.37], [1.63, 4.99, 24.28], [-1.63, 8.58, 24.28], [0.0, 0.67, 25.14], [0.0, 4.26, 25.14], [0.84, 2.46, 25.14], [4.0, 6.05, 25.14], [-1.63, 10.71, 26.0], [1.63, 7.12, 26.0], [-0.83, 8.23, 26.9], [0.76, 4.62, 26.93], [2.42, 3.92, 27.73], [-2.47, 7.49, 27.78], [3.2, 5.73, 27.66], [-3.27, 9.3, 27.83], [0.68, 6.95, 28.61], [-0.67, 10.36, 28.4], [1.59, 4.37, 29.43], [-1.87, 7.75, 29.65], [4.76, 7.16, 30.44], [0.2, 3.61, 30.7], [0.85, 1.7, 30.91], [-1.01, 12.63, 30.09], [1.61, 6.5, 30.86], [-1.84, 9.94, 30.71], [0.69, 9.67, 7.56], [-3.36, 6.88, 8.28], [0.03, 9.85, 9.29], [0.05, 13.48, 9.32], [0.85, 11.66, 9.23], [4.02, 8.07, 9.21], [-1.62, 5.54, 10.21], [1.66, 9.19, 10.16], [-0.8, 3.06, 11.11], [-4.04, 6.67, 11.08], [-2.42, 5.93, 11.96], [2.42, 9.53, 11.97], [3.25, 7.73, 11.94], [1.58, 11.32, 11.97], [0.79, 8.79, 12.84], [-0.8, 5.22, 12.84], [-3.21, 6.32, 13.75], [-1.63, 2.73, 13.75], [0.0, 9.18, 14.61], [0.0, 12.77, 14.61], [0.84, 10.97, 14.61], [4.0, 7.38, 14.61], [-1.63, 4.86, 15.47], [1.63, 8.45, 15.47], [-0.79, 2.39, 16.38], [0.79, 13.16, 16.38], [-2.42, 5.25, 17.24], [2.42, 8.84, 17.24], [-1.58, 7.05, 17.24], [1.58, 10.64, 17.24], [0.79, 8.12, 18.1], [-0.79, 4.52, 18.1], [-3.21, 5.65, 19.01], [3.21, 9.24, 19.01], [-0.0, 8.51, 19.88], [-0.0, 12.1, 19.88], [0.84, 10.31, 19.88], [-0.84, 6.72, 19.88], [-1.63, 4.19, 20.74], [1.63, 7.78, 20.74], [-0.79, 1.73, 21.65], [0.79, 12.5, 21.65], [-2.42, 4.59, 22.51], [2.42, 8.18, 22.51], [-1.58, 6.38, 22.51], [1.58, 9.97, 22.51], [0.79, 7.45, 23.37], [-0.79, 3.86, 23.37], [-3.21, 4.99, 24.28], [3.21, 8.58, 24.28], [-0.0, 7.85, 25.14], [-0.0, 11.44, 25.14], [0.84, 9.64, 25.14], [-0.84, 6.05, 25.14], [-1.63, 3.53, 26.0], [-3.21, 7.12, 26.0], [4.03, 8.24, 26.91], [0.87, 11.84, 26.88], [-2.39, 3.93, 27.85], [2.38, 7.54, 27.78], [-1.59, 5.72, 27.83], [1.6, 9.33, 27.85], [-4.09, 6.81, 28.62], [-0.83, 3.24, 28.93], [1.59, 11.5, 29.64], [3.22, 8.03, 29.55], [-0.16, 7.16, 30.45], [-0.22, 10.84, 30.25], [0.6, 9.04, 30.63], [-0.79, 5.31, 30.53], [-3.48, 6.26, 31.43], [-0.52, 11.43, 32.14], [-4.44, 7.57, 52.75], [0.93, 8.83, 52.91], [1.74, 5.44, 52.92], [-0.9, 2.06, 52.87], [0.51, 3.67, 52.66], [0.55, 10.82, 52.67], [-0.95, 5.18, 52.64], [-3.02, 9.09, 52.71], [-3.75, 5.62, 52.79], [0.21, 6.93, 52.49], [-0.97, 10.93, 51.26], [4.03, 7.08, 51.13], [2.62, 8.8, 51.25], [-1.39, 7.38, 51.0], [2.59, 5.45, 50.96], [-2.22, 5.44, 50.99], [1.75, 10.69, 50.88], [-2.25, 9.27, 50.71], [1.21, 3.78, 50.62], [1.34, 7.18, 50.62], [0.18, 11.08, 49.34], [-0.85, 5.21, 49.24], [3.45, 9.09, 49.26], [-3.51, 5.74, 49.25], [4.66, 7.23, 49.07], [-0.16, 7.24, 49.11], [-3.51, 8.71, 48.99], [3.45, 5.37, 48.97], [-0.85, 9.28, 48.98], [0.16, 3.4, 48.84], [1.32, 7.33, 47.6], [1.17, 10.7, 47.52], [-2.27, 5.21, 47.52], [1.7, 3.79, 47.33], [-2.25, 9.03, 47.27], [2.59, 9.03, 47.27], [-1.36, 7.09, 47.22], [2.6, 5.67, 47.03], [4.0, 7.37, 47.03], [-0.98, 3.55, 46.95], [0.16, 7.47, 45.69], [-3.64, 8.8, 45.57], [-3.12, 5.5, 45.57], [-0.98, 9.35, 45.55], [0.52, 10.83, 45.43], [0.49, 3.65, 45.43], [-0.99, 12.31, 45.32], [1.72, 8.97, 45.29], [1.2, 5.68, 45.29], [-4.67, 7.0, 45.18], [-0.98, 3.74, 43.91], [-0.83, 7.1, 43.84], [-2.23, 8.8, 43.83], [3.48, 7.38, 43.65], [-2.25, 5.44, 43.59], [2.59, 5.44, 43.59], [1.69, 3.5, 43.53], [2.57, 9.26, 43.35], [1.17, 10.96, 43.34], [-3.52, 7.15, 43.27], [0.17, 3.88, 42.0], [-0.86, 12.38, 41.89], [-1.38, 9.1, 41.89], [1.32, 5.76, 41.86], [-0.18, 7.24, 41.75], [4.68, 7.23, 41.75], [1.32, 8.72, 41.64], [-1.38, 5.39, 41.61], [-0.86, 2.09, 41.61], [0.17, 10.59, 41.5], [-3.52, 7.33, 40.23], [1.17, 3.52, 40.16], [2.57, 5.21, 40.15], [1.7, 10.97, 39.97], [2.59, 9.03, 39.91], [-2.25, 9.03, 39.91], [3.47, 7.09, 39.85], [-2.23, 5.67, 39.67], [-0.83, 7.37, 39.66], [-0.98, 10.74, 39.59], [0.16, 0.29, 38.32], [1.2, 8.8, 38.21], [1.72, 5.5, 38.21], [-0.98, 2.17, 38.18], [0.52, 3.65, 38.07], [0.49, 10.83, 38.07], [-0.99, 5.13, 37.95], [-3.12, 8.97, 37.93], [-3.64, 5.68, 37.93], [0.17, 7.0, 37.82], [-0.97, 10.9, 36.54], [4.02, 7.1, 36.47], [2.61, 8.79, 36.49], [-1.38, 7.39, 36.24], [2.59, 5.44, 36.27], [-2.26, 5.46, 36.23], [1.73, 10.7, 36.2], [-2.29, 9.28, 35.98], [1.14, 3.77, 35.94], [1.3, 7.14, 35.99], [0.22, 11.08, 34.65], [-0.85, 5.23, 34.41], [3.51, 9.03, 34.55], [-3.48, 5.83, 34.48], [4.66, 7.22, 34.38], [-0.14, 7.27, 34.42], [-3.51, 8.75, 34.16], [3.46, 5.35, 34.34], [-0.87, 9.3, 34.21], [0.09, 3.38, 34.11], [1.5, 7.24, 33.25], [1.53, 10.65, 33.12], [-2.22, 5.21, 32.73], [1.38, 3.85, 32.36], [-2.2, 9.06, 32.56], [2.46, 8.92, 32.61], [-1.17, 7.22, 32.25], [2.57, 5.6, 32.47], [3.91, 7.31, 32.2], [-1.07, 3.33, 32.08]], "relaxed_positions_A": [[0.69, 2.49, 7.56], [1.48, 6.88, 8.28], [0.03, 2.67, 9.29], [0.05, 6.3, 9.32], [0.85, 4.48, 9.23], [-0.81, 8.07, 9.21], [3.22, 5.54, 10.21], [-3.18, 9.19, 10.16], [-0.8, 10.24, 11.11], [0.8, 6.67, 11.08], [2.42, 5.93, 11.96], [-2.42, 9.53, 11.97], [-1.59, 7.73, 11.94], [1.58, 4.14, 11.97], [0.79, 1.61, 12.84], [-0.8, 12.4, 12.84], [1.63, 6.32, 13.75], [-1.63, 9.91, 13.75], [0.0, 2.0, 14.61], [0.0, 5.59, 14.61], [0.84, 3.79, 14.61], [-0.84, 7.38, 14.61], [3.21, 4.86, 15.47], [-3.21, 8.45, 15.47], [-0.79, 9.57, 16.38], [0.79, 5.98, 16.38], [2.42, 5.25, 17.24], [-2.42, 8.84, 17.24], [3.25, 7.05, 17.24], [1.58, 3.46, 17.24], [-4.05, 8.12, 18.1], [-0.79, 11.71, 18.1], [1.63, 5.65, 19.01], [-1.63, 9.24, 19.01], [0.0, 1.33, 19.88], [0.0, 4.92, 19.88], [0.84, 3.13, 19.88], [4.0, 6.72, 19.88], [-1.63, 11.37, 20.74], [-3.21, 7.78, 20.74], [-0.79, 8.91, 21.65], [0.79, 5.32, 21.65], [2.42, 4.59, 22.51], [-2.42, 8.18, 22.51], [3.25, 6.38, 22.51], [1.58, 2.79, 22.51], [-4.05, 7.45, 23.37], [-0.79, 11.04, 23.37], [1.63, 4.99, 24.28], [-1.63, 8.58, 24.28], [0.0, 0.67, 25.14], [0.0, 4.26, 25.14], [0.84, 2.46, 25.14], [4.0, 6.05, 25.14], [-1.63, 10.71, 26.0], [1.63, 7.12, 26.0], [-0.83, 8.24, 26.9], [0.76, 4.62, 26.93], [2.42, 3.92, 27.72], [-2.47, 7.5, 27.78], [3.2, 5.73, 27.64], [-3.27, 9.31, 27.82], [0.67, 6.96, 28.61], [-0.68, 10.36, 28.4], [1.59, 4.36, 29.42], [-1.87, 7.78, 29.65], [4.76, 7.15, 30.43], [0.2, 3.61, 30.69], [0.85, 1.7, 30.89], [-1.02, 12.64, 30.06], [1.59, 6.45, 30.83], [-1.82, 9.96, 30.7], [0.69, 9.67, 7.56], [-3.36, 6.88, 8.28], [0.03, 9.85, 9.29], [0.05, 13.48, 9.32], [0.85, 11.66, 9.23], [4.02, 8.07, 9.21], [-1.62, 5.54, 10.21], [1.66, 9.19, 10.16], [-0.8, 3.06, 11.11], [-4.04, 6.67, 11.08], [-2.42, 5.93, 11.96], [2.42, 9.53, 11.97], [3.25, 7.73, 11.94], [1.58, 11.32, 11.97], [0.79, 8.79, 12.84], [-0.8, 5.22, 12.84], [-3.21, 6.32, 13.75], [-1.63, 2.73, 13.75], [0.0, 9.18, 14.61], [0.0, 12.77, 14.61], [0.84, 10.97, 14.61], [4.0, 7.38, 14.61], [-1.63, 4.86, 15.47], [1.63, 8.45, 15.47], [-0.79, 2.39, 16.38], [0.79, 13.16, 16.38], [-2.42, 5.25, 17.24], [2.42, 8.84, 17.24], [-1.58, 7.05, 17.24], [1.58, 10.64, 17.24], [0.79, 8.12, 18.1], [-0.79, 4.52, 18.1], [-3.21, 5.65, 19.01], [3.21, 9.24, 19.01], [0.0, 8.51, 19.88], [0.0, 12.1, 19.88], [0.84, 10.31, 19.88], [-0.84, 6.72, 19.88], [-1.63, 4.19, 20.74], [1.63, 7.78, 20.74], [-0.79, 1.73, 21.65], [0.79, 12.5, 21.65], [-2.42, 4.59, 22.51], [2.42, 8.18, 22.51], [-1.58, 6.38, 22.51], [1.58, 9.97, 22.51], [0.79, 7.45, 23.37], [-0.79, 3.86, 23.37], [-3.21, 4.99, 24.28], [3.21, 8.58, 24.28], [0.0, 7.85, 25.14], [0.0, 11.44, 25.14], [0.84, 9.64, 25.14], [-0.84, 6.05, 25.14], [-1.63, 3.53, 26.0], [-3.21, 7.12, 26.0], [4.03, 8.24, 26.91], [0.87, 11.84, 26.89], [-2.38, 3.93, 27.84], [2.38, 7.54, 27.78], [-1.59, 5.73, 27.82], [1.6, 9.33, 27.85], [-4.1, 6.82, 28.61], [-0.83, 3.24, 28.92], [1.61, 11.52, 29.62], [3.21, 8.03, 29.55], [-0.17, 7.17, 30.44], [-0.19, 10.85, 30.23], [0.64, 9.04, 30.62], [-0.81, 5.32, 30.51], [-3.47, 6.25, 31.39], [-0.51, 11.49, 32.13], [-4.46, 7.57, 52.73], [0.91, 8.84, 52.89], [1.72, 5.45, 52.89], [-0.92, 2.06, 52.84], [0.49, 3.67, 52.64], [0.52, 10.82, 52.64], [-0.97, 5.18, 52.61], [-3.04, 9.09, 52.69], [-3.77, 5.62, 52.77], [0.19, 6.93, 52.47], [-0.99, 10.94, 51.24], [4.01, 7.08, 51.1], [2.6, 8.8, 51.23], [-1.41, 7.38, 50.98], [2.57, 5.45, 50.94], [-2.24, 5.44, 50.96], [1.73, 10.69, 50.86], [-2.27, 9.27, 50.68], [1.19, 3.78, 50.6], [1.32, 7.18, 50.6], [0.16, 11.08, 49.32], [-0.87, 5.21, 49.22], [3.42, 9.09, 49.24], [-3.53, 5.75, 49.23], [4.64, 7.24, 49.05], [-0.18, 7.24, 49.08], [-3.53, 8.71, 48.97], [3.43, 5.38, 48.94], [-0.87, 9.28, 48.96], [0.14, 3.4, 48.82], [1.29, 7.34, 47.57], [1.15, 10.7, 47.5], [-2.29, 5.21, 47.49], [1.68, 3.79, 47.31], [-2.27, 9.03, 47.25], [2.57, 9.04, 47.25], [-1.39, 7.09, 47.19], [2.58, 5.67, 47.01], [3.98, 7.37, 47.0], [-1.0, 3.56, 46.93], [0.14, 7.47, 45.66], [-3.66, 8.8, 45.55], [-3.14, 5.5, 45.55], [-1.0, 9.35, 45.52], [0.5, 10.83, 45.41], [0.47, 3.65, 45.41], [-1.01, 12.31, 45.3], [1.7, 8.97, 45.27], [1.18, 5.69, 45.27], [-4.69, 7.0, 45.16], [-1.0, 3.74, 43.89], [-0.86, 7.1, 43.82], [-2.25, 8.81, 43.81], [3.46, 7.38, 43.62], [-2.27, 5.44, 43.57], [2.57, 5.44, 43.57], [1.67, 3.5, 43.51], [2.55, 9.26, 43.32], [1.15, 10.97, 43.32], [-3.54, 7.15, 43.25], [0.15, 3.88, 41.98], [-0.89, 12.38, 41.87], [-1.4, 9.1, 41.87], [1.3, 5.76, 41.84], [-0.2, 7.24, 41.73], [4.66, 7.24, 41.73], [1.3, 8.72, 41.61], [-1.41, 5.39, 41.59], [-0.88, 2.09, 41.59], [0.15, 10.59, 41.47], [-3.54, 7.34, 40.21], [1.15, 3.52, 40.13], [2.55, 5.21, 40.13], [1.68, 10.98, 39.94], [2.57, 9.03, 39.89], [-2.27, 9.04, 39.89], [3.45, 7.09, 39.83], [-2.26, 5.67, 39.64], [-0.85, 7.37, 39.64], [-1.0, 10.74, 39.57], [0.14, 0.29, 38.3], [1.18, 8.8, 38.19], [1.7, 5.5, 38.19], [-1.0, 2.17, 38.16], [0.5, 3.65, 38.05], [0.47, 10.83, 38.04], [-1.01, 5.13, 37.93], [-3.14, 8.97, 37.9], [-3.66, 5.69, 37.91], [0.14, 7.0, 37.79], [-0.99, 10.9, 36.52], [4.0, 7.1, 36.46], [2.59, 8.79, 36.46], [-1.4, 7.39, 36.22], [2.57, 5.44, 36.25], [-2.28, 5.45, 36.2], [1.71, 10.7, 36.18], [-2.3, 9.28, 35.95], [1.12, 3.77, 35.92], [1.27, 7.14, 35.97], [0.2, 11.08, 34.61], [-0.88, 5.23, 34.4], [3.49, 9.03, 34.53], [-3.5, 5.82, 34.46], [4.65, 7.22, 34.35], [-0.16, 7.27, 34.38], [-3.53, 8.75, 34.15], [3.44, 5.35, 34.33], [-0.9, 9.3, 34.19], [0.07, 3.38, 34.09], [1.48, 7.24, 33.22], [1.51, 10.64, 33.1], [-2.23, 5.19, 32.71], [1.38, 3.84, 32.36], [-2.23, 9.06, 32.54], [2.43, 8.92, 32.58], [-1.19, 7.22, 32.24], [2.56, 5.6, 32.46], [3.9, 7.31, 32.19], [-1.08, 3.32, 32.08]], "largest_force_eV_per_A": 0.057}, "notes_on_the_results": {"warnings": ["Alone, the slab of RhF₃ has states deep in its gap, as a face that isn't fully reconstructed does. Its bare levels, the dipole and the work may therefore be far from a real surface's, and so may the line-up where the crystals hardly bond.", "The joined cell has rearranged, moving an atom of F in RhF₃ by 2.9 Å, and another search could end elsewhere.", "Alone, the slab of RhF₃ has rearranged, moving an atom of F by 3.0 Å. Its bare levels are that slab's, and the work is measured against it."]}, "run_times": ["structure search with the learned potential PET-MAD and D3 (264 atoms): 1,311 s on 16 vCPUs (AMD EPYC).", "r²SCAN+rVV10 potentials and edges of a bulk crystal in our DFT code, 2 runs (8 to 40 atoms): 4 to 42 s each on 16 vCPUs (AMD EPYC, Intel Xeon).", "HSE06 band edges of a bulk crystal in our DFT code (8 atoms): 6 s on 16 vCPUs (AMD EPYC).", "HSE06 band edges of a bulk crystal in our DFT code (40 atoms): 15 s on 60 vCPUs (AMD EPYC).", "r²SCAN+rVV10 relaxation of a slab in our DFT code, 7 runs (120 to 264 atoms): 128 to 1,757 s each on 16 vCPUs (Intel Xeon).", "r²SCAN+rVV10 single point of a slab in our DFT code, 3 runs (264 atoms): 782 to 929 s each on 60 vCPUs (Intel Xeon).", "r²SCAN+rVV10 single point of a slab in our DFT code, 4 runs (120 to 144 atoms): 207 to 403 s each on 16 vCPUs (Intel Xeon)."]}